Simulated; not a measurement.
{"property": "segregation of a dopant, solute or vacancy to a planar fault", "host": "InN", "host_structure": "wurtzite", "fault": "inversion domain boundary of the type IDB* on (1 0 -1 0)", "guest": "Bi on a site of N, neutral", "series": ["Guests on sites of N at the inversion domain boundary of the type IDB* on (1 0 -1 0) in wurtzite InN"], "definition": "A segregation energy is that of the cell with the guest at a site, less that with it at the reference, 8.2 Å from the fault's middle. A negative one means that the fault binds the guest. The two elements change places across the boundary, and one side is shifted by c/2, so that as built no like atoms bond. The record is for this charge alone, which needn't be the stable one.", "method": "r²SCAN, with plane waves and PAW, in a fixed periodic cell of 288 sites, in which the faults lie 18 Å apart and the guest 10.6 Å from its images. The learned potential PET-MAD, which knows no charge, relaxed 24 starts, with the guest or its neighbours pushed off each site. r²SCAN relaxed every atom, from each ideal site and from a form off it, shaken and without symmetry. The plane waves faded out smoothly about a cutoff of 510 eV, with Gaussian smearing of 0.01 eV, and energies are taken to zero width. The k-mesh was 2×2×1, shifted off Γ. The DFT code's search for lower electronic states ran on each final structure, and included magnetic ones. HSE06 and PBEsol repeated the main sites as single points on r²SCAN's structures, at 480 and 480 eV. The structures were scaled by 0.998 for PBEsol, which brings the pure host to that functional's own volume. There is no spin–orbit coupling, and no vibration or temperature. Neighbours are listed out to 2.64 Å, or to 1.22 times the nearest one's distance if that is more.", "known_errors": "No segregation energy has been checked against a measurement. Wider or longer cells moved ten guests' energies by 0.003 eV (3%) on average, and at most by 0.019. A search with about three times the starts, and harder shakes, changed one of 32 cases drawn at random by over 0.01 eV: an interstitial H, by 0.08. None of those guests had a lone pair.", "segregation_energy_on_the_site_nearest_the_fault's_middle_eV": {"r2SCAN": 0.103, "HSE06": 0.159, "PBEsol": 0.082}, "agreement": "The methods agree on the sign. They span 0.077, or 67% of their mean size.", "lowest_site_near_the_fault": {"height_ang": -4.13, "segregation_energy_eV": {"r2SCAN": -0.03, "HSE06": -0.032, "PBEsol": -0.028}}, "sites": [{"height_ang": -1.08, "segregation_energy_eV": {"r2SCAN": 0.103, "HSE06": 0.159, "PBEsol": 0.082}, "r2SCAN": {"without_the_guest": {"neighbours_ang": "2 In at 2.141, 1 In at 2.161, 1 In at 2.207", "bader_charge_e": -1.56}, "neighbours_ang": "2 In at 2.651, 1 In at 2.659, 1 In at 2.796, 1 In at 3.103", "move_off_the_site_ang": 0.43, "bader_charge_e": -0.76, "gap_on_a_mesh_that_misses_the_band_edges_eV": 0.84}}, {"height_ang": -2.08, "segregation_energy_eV": {"r2SCAN": 0.044, "HSE06": 0.073, "PBEsol": 0.051}, "r2SCAN": {"without_the_guest": {"neighbours_ang": "2 In at 2.145, 2 In at 2.166", "bader_charge_e": -1.55}, "neighbours_ang": "2 In at 2.653, 1 In at 2.691, 1 In at 2.697", "move_off_the_site_ang": 0.25, "bader_charge_e": -0.68, "gap_on_a_mesh_that_misses_the_band_edges_eV": 0.93}}, {"height_ang": -4.13, "segregation_energy_eV": {"r2SCAN": -0.03, "HSE06": -0.032, "PBEsol": -0.028}, "r2SCAN": {"without_the_guest": {"neighbours_ang": "2 In at 2.160, 2 In at 2.167", "bader_charge_e": -1.55}, "neighbours_ang": "2 In at 2.665, 1 In at 2.681, 1 In at 2.689", "move_off_the_site_ang": 0.15, "bader_charge_e": -0.73, "gap_on_a_mesh_that_misses_the_band_edges_eV": 0.89}}, {"height_ang": -5.15, "segregation_energy_eV": {"r2SCAN": -0.002}, "r2SCAN": {"without_the_guest": {"neighbours_ang": "3 In at 2.160, 1 In at 2.171", "bader_charge_e": -1.55}, "neighbours_ang": "2 In at 2.663, 1 In at 2.670, 1 In at 2.689", "move_off_the_site_ang": 0.16, "bader_charge_e": -0.72, "gap_on_a_mesh_that_misses_the_band_edges_eV": 0.93}}, {"height_ang": -7.2, "segregation_energy_eV": {"r2SCAN": -0.002}, "r2SCAN": {"without_the_guest": {"neighbours_ang": "3 In at 2.162, 1 In at 2.170", "bader_charge_e": -1.55}, "neighbours_ang": "2 In at 2.663, 1 In at 2.670, 1 In at 2.689", "move_off_the_site_ang": 0.14, "bader_charge_e": -0.73, "gap_on_a_mesh_that_misses_the_band_edges_eV": 0.91}}, {"height_ang": -8.22, "role": "the reference", "stands_at_eV": 0.0, "r2SCAN": {"without_the_guest": {"neighbours_ang": "3 In at 2.161, 1 In at 2.171", "bader_charge_e": -1.55}, "neighbours_ang": "2 In at 2.663, 1 In at 2.669, 1 In at 2.689", "move_off_the_site_ang": 0.15, "bader_charge_e": -0.72, "gap_on_a_mesh_that_misses_the_band_edges_eV": 0.91}}], "relaxation_volume_at_the_reference_from_the_cell's_pressure_r2SCAN_ang3": 28.0, "clean_fault_r2SCAN": {"energy_mJ_per_m2": 209, "expansion_along_the_normal_ang": 0.058, "volume_for_each_site_ang3": 15.64}, "perfect_crystal_r2SCAN": {"space_group": "P6_3mc (186)", "unstrained_cell_to_which_the_indices_refer": {"a_ang": 3.548, "b_ang": 3.548, "c_ang": 5.722, "alpha": 90.0, "beta": 90.0, "gamma": 120.0}, "bulk_modulus_at_fixed_shape_and_sites_GPa": 140, "unstrained_gap_eV": 0.08}, "structures_r2SCAN": {"about": "The atoms are those nearest the guest, in Å from it, with z along the fault's normal.", "cell_ang": [[10.643, 0.0, 0.0], [0.0, 11.444, 0.0], [0.0, 0.0, 36.984]], "at_a_height_of_-1.08_ang": ["Bi 0.000 0.000 0.000", "In -2.146 -0.481 -1.481", "In 2.146 -0.481 -1.480", "In 0.001 0.631 2.583", "In 0.000 2.793 -0.119", "In 0.000 -3.093 -0.248", "N 0.000 2.767 2.088", "N -1.855 -2.630 -1.327", "N 1.855 -2.630 -1.327", "N 3.613 0.392 -0.205", "N -3.613 0.392 -0.205", "N -1.850 -0.265 3.162", "N 1.851 -0.265 3.162", "N 0.000 -3.155 1.950", "N -1.838 0.366 -3.413", "N 1.838 0.366 -3.413", "N -1.781 3.315 -1.217", "N 1.781 3.315 -1.217"], "at_the_reference": ["Bi 0.000 0.000 0.000", "In -2.087 -1.007 1.313", "In 2.087 -1.007 1.314", "In -0.001 -1.019 -2.467", "In -0.001 2.688 0.058", "N -0.001 2.901 -2.095", "N 3.609 -0.134 0.063", "N -3.610 -0.134 0.063", "In -0.001 -3.619 0.050", "N 1.850 2.907 1.141", "N -1.851 2.907 1.141", "N 1.834 -0.144 -3.178", "N -1.835 -0.143 -3.178", "N 1.846 -0.135 3.268", "N -1.846 -0.135 3.267", "N -0.001 -3.153 -2.091", "N 1.832 -3.149 1.140", "N -1.833 -3.149 1.140"]}, "run_times": ["r²SCAN relaxation of the perfect crystal, in the DFT code (4 atoms): 14 s on 8 vCPUs (AMD EPYC).", "a search of a boundary's structures on the learned potential PET-MAD (48 atoms): 53 s on 16 vCPUs (AMD EPYC).", "r²SCAN relaxation of a fault, with single points of it and of the perfect crystal, in the DFT code (48 atoms): 321 s on 16 vCPUs (AMD EPYC).", "a search of a guest's sites and forms on the learned potential PET-MAD (288 atoms): 252 s on 16 vCPUs (Intel Xeon).", "r²SCAN runs of the wide cell without a guest, in the DFT code, 2 runs (288 atoms): 36 to 540 s each on 16 vCPUs (Intel Xeon).", "r²SCAN relaxation and single point of a guest at one site, in the DFT code, 9 runs (288 atoms): 1,328 to 5,105 s each on 16 vCPUs (AMD EPYC, Intel Xeon).", "r²SCAN relaxation and single point of a guest at one site, in the DFT code, 3 runs (288 atoms): 38 to 46 s each on one H100.", "HSE06 single points on r²SCAN's structures, in the DFT code (288 atoms): 193 s on one H100.", "PBEsol search for the perfect crystal's volume, in the DFT code (4 atoms): 5 s on 8 vCPUs (AMD EPYC).", "PBEsol single points on r²SCAN's structures, in the DFT code, 4 runs (288 atoms): 1,069 to 1,666 s each on 16 vCPUs (AMD EPYC 9755, Intel Xeon 6975P-C, Intel Xeon Platinum 8488C)."]}